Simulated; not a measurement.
{"property": "hyperfine couplings of a paramagnetic defect, as ESR and ENDOR would see them", "host": "anatase TiO₂", "formula": "TiO2", "defect": "Cr on a site of Ti", "symbol": "Cr_Ti", "charge": 3, "spin_S": "1/2", "method": "HSE06 in the plane-wave PAW program VASP 6.6.1 (a patched build), in a supercell at a fixed spin. The starting structure and the spin came from an earlier search over sites, shapes and spins, in r²SCAN and HSE06 in our DFT code.", "no_result": "Its calculation didn't finish. So it has no couplings here, which says nothing of the real defect's.", "run_times": ["an HSE06 relaxation and hyperfine couplings in VASP, with no result as it passed its time limit: 60,004 s on 16 vCPUs (AMD EPYC).", "a rough start in PBEsol or PBEsol+U and an HSE06 relaxation of the other state, in VASP (162 atoms): 17,987 s on 16 vCPUs (AMD EPYC)."]}